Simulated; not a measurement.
{"formula": "PdIn6Ga2O8", "space_group": "Fm-3m", "property": "effective masses", "method": {"name": "r²SCAN without spin–orbit coupling or phonons, as the bare bands' conductivity masses, averaged over each edge's carriers at 300 K", "program": "The DFT code and BoltzTraP2 26.3.1", "known_error": "We have no test on bands as narrow as its holes', whose masses depend strongly on the functional, and whose real carriers often hop as small polarons, while in our tests the electrons' masses of 12 semiconductors were 8% off HSE06's."}, "notes": ["The distance to the next band is the least at one k-point, among the states within 0.1 eV of the edge.", "Spin–orbit coupling on its heavy atoms can change the masses markedly.", "The remaining notes are on the crystal's structure and ground state.", "The gap of an oxide of Zn, Cd, In or tetravalent Sn in r²SCAN is often half the real one."], "values": {"electron_mass_mₑ": 0.19, "electron_density_of_states_mass_mₑ": 0.18, "effective_density_of_conduction_states_at_300_K_per_cm3": 2e+18, "conduction_bottom_at": "Γ", "distance_to_the_next_conduction_band_eV": 2.56, "hole_mass_mₑ": 5.2, "hole_density_of_states_mass_mₑ": 29, "effective_density_of_valence_states_at_300_K_per_cm3": 3.8e+21, "valence_top_at": "L", "distance_to_the_next_valence_band_eV": 0.0}, "structure": {"cell": {"a": 10.011}, "sites": [["Pd", "4a", 0, 0, 0], ["In", "24e", 0.2525, 0, 0], ["Ga", "8c", 0.25, 0.25, 0.25], ["O", "32f", 0.3587, 0.3587, 0.3587]], "relaxed_in": "r²SCAN", "starting_structure": "a guess, made by putting other elements into another crystal's structure, and relaxing or resizing it with learned potentials"}, "ground_state": {"method": "r²SCAN", "program": "dft", "energy_above_hull_meV_per_atom": 0, "magnetic_order": "none"}, "notes_on_the_results": {"notes": ["Two bands meet at the valence top."]}, "run_times": {"this_property": ["r²SCAN single point with band energies, 2 runs (17 atoms, 4×4×4 k-mesh): 7 s (bands at 1 k-point) and 11 s (bands at 16 k-points) on 4 vCPUs (AMD EPYC).", "r²SCAN single point with band energies, 5 runs (17 atoms, 4×4×4 k-mesh): from 15 s (bands at 154 k-points) to 27 s (bands at 320 k-points) on 16 vCPUs (AMD EPYC), summing to 92 s.", "BoltzTraP2, band interpolation and Boltzmann transport (17 atoms, 4 bands, 470 irreducible k-points): 8 s on 4 vCPUs (Intel Xeon).", "Together these used 26 vCPU-minutes."]}}